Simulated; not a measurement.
{"formula": "RbPb2Cl5", "space_group": "P2_1/c", "property": "relaxed structure and ground state", "method": {"name": "LDA", "program": "dft", "in_general": "The crystal is relaxed with density functional theory in a plane-wave PAW code, using LDA, the local density approximation, with spin. DFT starts from a learned potential's guess (PET-MAD or PET-OMat) where that lies near the starting structure, and from the starting structure too where the guess goes far. A few collinear magnetic orders are tried wherever a moment survives, and the relaxation keeps the starting symmetry unless such an order lowers it. All this is at 0 K, for perfectly ordered crystals, without zero-point energy, spin–orbit coupling, a Hubbard U or long-range dispersion forces.", "caveats": ["Spin–orbit coupling, which is left out, may narrow this gap. In our tests on 186 insulators with lead, pooled over methods from PBE and r²SCAN to hybrids and G₀W₀, it took 0.3 eV off the gap in the median, and up to 1.4.", "Its PAW files were made for PBE, and in tests two programs' LDA formation energies typically differed by 0.01 eV per atom, and by 0.02 in oxides."]}, "structure": {"cell": {"a": 8.785, "b": 7.741, "c": 12.203, "beta": 90.14}, "sites": [["Rb", "4e", 0.0098, 0.0593, 0.332], ["Pb", "4e", 0.249, 0.5681, 0.4933], ["Pb", "4e", 0.4966, -0.0205, 0.6757], ["Cl", "4e", 0.0419, 0.182, 0.0772], ["Cl", "4e", 0.2791, 0.1555, 0.8102], ["Cl", "4e", 0.27, 0.6873, 0.7217], ["Cl", "4e", 0.2803, 0.542, 0.9986], ["Cl", "4e", 0.4566, 0.1688, 0.0973]], "relaxed_in": "LDA", "starting_structure": "a guess, made by putting other elements into another crystal's structure, and relaxing or resizing it with learned potentials", "before_relaxation": {"space_group": "P2_1/c", "cell": {"a": 9.014, "b": 8.106, "c": 12.666, "beta": 90.12}, "sites": [["Rb", "4e", 0.0114, 0.0579, 0.3317], ["Pb", "4e", 0.2475, 0.5637, 0.4949], ["Pb", "4e", 0.4895, 0.0015, 0.6751], ["Cl", "4e", 0.0392, 0.1801, 0.0738], ["Cl", "4e", 0.2688, 0.1462, 0.8108], ["Cl", "4e", 0.2717, 0.6862, 0.7178], ["Cl", "4e", 0.2874, 0.5456, 0.9974], ["Cl", "4e", 0.4582, 0.1634, 0.1008]]}}, "values": {"volume_Å3_per_atom": 25.93, "density_g_per_cm3": 5.42, "formation_energy_eV_per_atom": -1.562, "band_gap_eV": 3.42, "least_direct_gap_eV": 3.56, "magnetic_order": "none"}, "notes_on_the_results": {"notes": ["Relaxed RbPb₂Cl₅: space group P2_1/c, 32 atoms in the primitive cell, 25.93 Å³ per atom, 5.42 g/cm³", "Neighbours: Rb has 9 Cl at 3.16 to 3.61 Å. Pb1 has 7 Cl at 2.83 to 3.03 Å. Pb2 has 8 Cl at 2.87 to 3.19 Å. Cl1 has 2 Pb at 2.83 and 2.85 Å (105° apart) and 3 Rb (1 at 3.16, 1 at 3.26 and 1 at 3.61 Å). Cl2, Cl3 and Cl4 have 3 Pb at 2.84 to 3.19 Å and 2 Rb at 3.21 to 3.49 Å. Cl5 has 4 Pb at 2.88 to 3.03 Å.", "Formation energy: −1.562 eV per atom, from bcc Rb (space group Im-3m), fcc Pb (space group Fm-3m) and Cl₂ molecules.", "Magnetism: no moments survive from a start with parallel spins.", "Band gap (LDA): 3.42 eV, indirect, from Γ to a point near k = (0.04, 0.42, 0.36). The least direct gap is 3.56 eV, at a point near k = (0.04, 0.24, 0.14). Spin–orbit coupling, which is left out, may narrow this gap. In our tests on 186 insulators with lead, pooled over methods from PBE and r²SCAN to hybrids and G₀W₀, it took 0.3 eV off the gap in the median, and up to 1.4. Here k is in the reciprocal axes of the conventional cell."]}, "run_times": {"this_calculation": ["The learned potential PET-MAD, first guess at the structure, which DFT may not use (32 atoms): 14 s on 4 vCPUs (AMD EPYC).", "LDA single point (32 atoms, 12 k-points, spin-polarised): 24 s on 4 vCPUs (AMD EPYC).", "LDA single point (32 atoms, 48 k-points): 10 s on 16 vCPUs (AMD EPYC).", "LDA relaxation (32 atoms, 12 k-points, 5 steps): 8 s on 16 vCPUs (AMD EPYC).", "LDA single point with band energies, 5 runs (32 atoms, 18 k-points): from 11 s (bands at 30 k-points) to 43 s (bands at 10 k-points) on 16 vCPUs, summing to 2.3 min.", "Together these used 44 vCPU-minutes."]}}